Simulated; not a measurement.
{"film": "amorphous In–Ga–Zn oxide (In:Ga:Zn = 3:1:1)", "defect": "a doubly ionised oxygen vacancy", "series": "Oxygen vacancies in whole cells of amorphous In–Ga–Zn oxides, from film to film", "method": "Plane-wave PAW DFT in our DFT code, at the one k-point (¼, ¼, ¼) and at the film's own fixed lattice. r²SCAN found the structures, with the middle of a smooth cutoff at 330 eV in the searches and then at 540 eV. HSE06, DD-PBE0 and HISS are single points at those structures, at 510 eV. DD-PBE0 has 1/ε∞ = 0.26 of exact exchange, by the film's calculated ε∞, and HISS is a double range-separated hybrid. An even number of electrons was relaxed without spin, and then tested for a lower magnetic state in r²SCAN, but not in the hybrids. \"HSE06, relaxed\" has each structure converged again in HSE06. The search alone was at the k-point (½, ½, ½). A site is named by the metals about its O in the perfect film. A vacancy's site is the O's place that is left over when all O are matched to those by the least movement. The vacancy was relaxed at every O, and again with each near O halfway into it. Further starts came from a learned potential, which relaxed nine hard shakes at every O, and annealed the 16 lowest sites for 16 ps at up to 900 K. The neutral vacancy was relaxed at every O and about the lowest ionised forms, with metals drawn together, but had no anneal of its own, which may raise the level. A neutral form counts only if it keeps its electrons, though one that gives them to the conduction band may lie lower. A minimum or a hop wasn't kept if its atoms that move over 0.5 Å (16 or more, for a neutral form) form a chain across the cell, and so join their own images. A glass can relax for good when it's disturbed. So at low or limiting minima the defect was undone and the film relaxed, and any gain of over 0.05 eV was added back there, and at each minimum that is nearer to that film than to the first. That test can miss a gain, so a low site may still owe some of its depth to one. It can also find a gain that a form hadn't taken, which puts that form too high. A vacancy's O was put back in its own place and in other holes, 24 of them for the lowest sites. Hops between those minima were then tried in rounds, the likeliest to carry the flow first, by nudged elastic bands, and each saddle was converged and relaxed down both sides. It gets the lesser of their gains, and lies no lower than either. A converged elastic band also joins its own ends, at its top, and a low one that failed to was run longer, with twice the images. A band can step over a narrow saddle or a gain, or pass through a minimum or a hop that spans the cell, and so may join its ends too low. A minimum's chain across the cell was counted from the first film. But once the search had ended, up to two refused minima of charge +2 were tested further, if they lay over 0.05 eV under the lowest and had no chain as counted from a film that had relaxed for good. Each was kept if it stayed that low after more tests for a gain, and also after allowing for its change against plain vacancies in a cell four times as large. A gain that those tests found was also added back at any kept minimum that is nearer to its film than to every earlier one. The long-range barrier is the top of the lowest way that was found from a site to its own periodic image, over the cell's lowest site, without the zero-point energy. The diffusivity D is that of one defect in equilibrium on the whole periodic network, as the mean of three axes. The search aims at the lowest way in any direction, so D is often that of one channel, which repeats from cell to cell. Rates are from harmonic transition-state theory with quantum modes and no thermal expansion, times Skodje and Truhlar's tunnelling factor for a parabolic barrier. A prefactor is one saddle's rate divided by exp(−barrier/kT), so it includes the zero-point energy, which the barrier leaves out. Every method's rate has r²SCAN's prefactor, in which any other mode within 15 cm⁻¹ of zero counts as 15. The modes are the whole cell's, at the search's settings. A site's share of the time includes its vibrations' free energy, and a rate from the lowest site counts only for that site's share. Only the sites and saddles that matter most were converged at 540 eV, and have their own hybrids and modes. The rest keep the search's energies, moved as those moved on average, though a hybrid can reorder them by a few tenths of an eV. A linear fit of ours, of the hybrids' energies to interatomic distances, then picked any further minima of charge +2 that a hybrid might put under the lowest, and up to three of those were converged too. One was passed over if it lay in another relaxed film, or if its own or a neighbour's undoing showed a gain in r²SCAN, or by that fit one of over half its depth in a hybrid. No value is the fit's. It also picked saddles to converge, where their assumed heights made a hybrid's way across seem too low or too high. A step's free energy is never taken as lower than that of either end. Where unconverged minima more than halved D in that way, the weightiest were converged too. A missed hop would make D too low, and a missed deeper site too high. A real film also has rarer and deeper sites than one cell, and other defects that trap, so fewer defects should move more slowly there. A formation energy has the Fermi level at the same method's conduction edge, with the atoms at rest, counts O from ½O₂ and H from ½H₂, and has Kumagai and Oba's correction for a charge's images, as the mean over the cell's converged structures at that charge. The level is the Fermi level at which the lowest forms that were found at the two charges tie, wherever they lie in the cell. It's counted from that edge, so one in the gap is negative. D is the vacancy's, as the net flow of O that it carries, and not a tracer's. D at the edge is for the Fermi level at the conduction edge, if the ionised vacancy freely becomes the cell's lowest neutral one, which is assumed not to move. That one's hops would raise it, and a lower neutral form would lower it. It leaves out the charge +1, and the change in vibrations between those two. In, Ga and Zn count as bonded to O within 2.65, 2.35 and 2.5 Å, and to H within 2.45, 2.2 and 2.25. A bond to O is broken or made if it passes that by 0.15 Å on both sides.", "film's_making": "The film is modelled by 8 cubic, periodic and stoichiometric cells of 168 atoms, with no surface and no hydrogen of their own. A learned potential cooled each from a melt, at 10 K/ps from 1,900 to 700 K, at no pressure. r²SCAN relaxed the cells to zero pressure, though a cube keeps a shear stress of about 1 GPa, and aged them: it put a vacancy (neutral, and +2) or a proton at each O, or a hydride beside each metal atom, relaxed, undid that and relaxed again, and kept any form that was over 0.04 eV lower with no O–O or metal–metal bond. A wider search can still find lower ones. A sputtered or ALD film isn't made so, and its structure may differ.", "known_errors": "An ionised vacancy's change fills much of so small a cell, so one cell's figures are rough. In six cells of different compositions, r²SCAN's search went on with more starts at every O, about 65% more hops and a longer anneal at 1,000 K. That found a lower way across in three, by 0.10 to 0.32 eV, and moved the barrier by 0.13 eV (root mean square; 9%) and D at 300 °C by 0.9 of a decade. In 12 cells the lowest site and the two weightiest saddles were converged again in a cell eight times as large, in r²SCAN at the lower cutoff and with no new search. The heights of 19 saddles moved by 0.27 eV (root mean square; 19% of the mean barrier), and by up to 0.8, while 5 didn't converge. None of those cells was of lowered density. A minimum that is nearer to several relaxed films than to the first takes the greatest of their gains, which may be too much. At the search's own sites every method takes r²SCAN's gain, which the lowest has in about a third of the cells. Some of a site's depth in a hybrid may be a gain of the film's that r²SCAN lacks. The remaining tests were of single hops in such films. At the full cutoff and with opposite finite differences, 12 hops' r²SCAN prefactors moved by 0.08 of a decade (root mean square; 20%), but the harmonic approximation itself wasn't tested. At the same structures, 31 r²SCAN barriers differed in VASP by 0.05 eV (root mean square; 6%). Against the RPA at the same structures, 36 barriers of defects with H were on average 12% lower in r²SCAN, and 7 to 8% in HSE06 and DD-PBE0, while HISS's scattered by 12%. For 24 of bare vacancies, the root mean square difference was 5% in HSE06 and DD-PBE0, 10% in r²SCAN and 14% in HISS.", "lab_check": "We found no measured barrier or rate that is known to be this defect's, so these values are unchecked. Models of films' anneals and transistors' drift that were built on like calculations have missed their tests against measurements.", "cell": {"name": "cell 1", "atoms": "In42 Ga14 Zn14 O98", "side_Å": 13.01, "film's_density_g/cm³": 6.27, "defects_per_cm³": "5e+20"}, "search": "711 relaxations and 630 tried hops gave 454 minima and 278 saddles that were kept. Of those, 7 sites and 16 tops were converged at 540 eV and kept, which in r²SCAN at 300 °C have 90% of the defect's time and 62% of the resistance. The main ones are given.", "lowest_sites": [{"site": "O 89 (In2GaZn)", "film's_change": {"furthest_move": "O by 1.07 Å", "move_over_0.5_Å": "4 O and 1 Zn", "bonds_broken": "1 In–O, 1 Ga–O and 1 Zn–O", "bonds_made": "2 In–O and 2 Zn–O"}, "over_the_lowest_eV": {"r²SCAN": 0.0, "HSE06": 0.0, "DD-PBE0": 0.0, "HISS": 0.0, "HSE06, relaxed": 0.0}, "share_of_the_defect's_time_in_r²SCAN": {"100 °C": "29%", "400 °C": "12%"}}, {"site": "O 89 (In2GaZn)", "film's_change": {"furthest_move": "O by 1.06 Å", "move_over_0.5_Å": "2 O and 1 Zn", "bonds_broken": "1 Ga–O and 1 Zn–O", "bonds_made": "1 In–O and 2 Zn–O"}, "over_the_lowest_eV": {"r²SCAN": 0.04, "HSE06": 0.06, "DD-PBE0": 0.06, "HISS": 0.08, "HSE06, relaxed": 0.06}, "share_of_the_defect's_time_in_r²SCAN": {"100 °C": "28%", "400 °C": "21%"}}], "lowest_way_across_in_r²SCAN": {"steps": 18, "sites": "O 145 (InGaZn), O 89 (In2GaZn), O 82 (In3), O 152 (In3Zn), O 112 (In2Ga), O 87 (In3Zn), O 81 (In4), O 149 (In2GaZn), O 84 (InGa2), O 145 (InGaZn)"}, "limiting_steps": [{"step": "the film rearranges about the defect", "top": "a saddle", "sites": ["In2Ga"], "O_moves_Å": 1.47, "film's_change": {"furthest_move": "O by 1.50 Å", "move_over_0.5_Å": "4 O, 1 Zn, 1 Ga and 1 In", "bonds_broken": "2 In–O, 2 Ga–O and 2 Zn–O", "bonds_made": "4 In–O, 2 Ga–O and 2 Zn–O"}, "moving_O's_metals": "In at 2.14 Å (5 O), In at 2.31 Å (6 O), In at 2.34 Å (7 O)", "atoms_within_3.5_Å_of_the_moving_O_xyz": "O 0.00 0.00 0.00; In -0.62 -0.24 2.03; In 1.20 -1.97 -0.03; In -0.22 2.32 -0.15; Ga -1.96 -0.86 -1.00; O -0.95 -2.45 -0.41; Zn 2.65 0.64 0.27; O -2.27 1.01 -1.19; O -0.83 1.87 1.93; O 0.28 -2.19 1.93; O 2.03 2.14 -0.57; O 1.21 -2.08 -2.23; O 3.15 -1.17 0.14", "imaginary_wavenumber_cm⁻¹": 144, "over_the_lowest_site_eV": {"r²SCAN": 1.34, "HSE06": 1.54, "DD-PBE0": 1.56, "HISS": 1.83, "HSE06, relaxed": 1.54}, "prefactor_from_r²SCAN's_lowest_site_THz": {"100 °C": 1300.0, "200 °C": 1100.0, "300 °C": 1000.0, "400 °C": 960.0}, "share_of_the_network's_resistance_in_r²SCAN": {"100 °C": "29%", "400 °C": "8%"}}, {"step": "the film rearranges about the defect", "top": "a saddle", "sites": ["In2Ga2", "InGaZn"], "O_moves_Å": 1.19, "film's_change": {"furthest_move": "O by 1.19 Å", "move_over_0.5_Å": "3 O, 2 In and 1 Zn", "bonds_broken": "2 In–O and 1 Zn–O", "bonds_made": "3 In–O"}, "moving_O's_metals": "Ga at 1.83 Å (4 O), In at 2.19 Å (6 O)", "atoms_within_3.5_Å_of_the_moving_O_xyz": "O 0.00 0.00 0.00; Ga 0.87 -0.31 1.57; In -1.51 1.28 -0.94; O 2.55 -0.67 0.77; In 2.59 0.11 -1.22; O -2.58 -0.65 -1.08; In -2.56 -1.01 0.95; O -2.48 1.06 1.28; O -0.75 2.90 0.22; O 0.74 1.12 2.78; Ga 0.97 2.97 -0.76; O -0.31 2.26 -2.47; O 0.63 -1.47 3.03; In -1.07 2.26 2.36", "imaginary_wavenumber_cm⁻¹": 131, "over_the_lowest_site_eV": {"r²SCAN": 1.43, "HSE06": 1.67, "DD-PBE0": 1.69, "HISS": 1.97, "HSE06, relaxed": 1.55}, "prefactor_from_r²SCAN's_lowest_site_THz": {"100 °C": 7800.0, "200 °C": 6100.0, "300 °C": 5300.0, "400 °C": 4900.0}, "share_of_the_network's_resistance_in_r²SCAN": {"100 °C": "19%", "400 °C": "24%"}, "sets_the_barrier_in": ["HSE06, relaxed"]}, {"step": "the film rearranges about the defect", "top": "a saddle", "sites": ["InGa2", "InGaZn"], "O_moves_Å": 1.28, "film's_change": {"furthest_move": "O by 1.28 Å", "move_over_0.5_Å": "2 O, 1 Zn and 1 Ga", "bonds_broken": "1 Ga–O and 1 Zn–O", "bonds_made": "1 In–O"}, "moving_O's_metals": "Ga at 1.83 Å (4 O), Ga at 1.87 Å (5 O), Zn at 2.45 Å (5 O), In at 2.61 Å (6 O)", "atoms_within_3.5_Å_of_the_moving_O_xyz": "O 0.00 0.00 0.00; Ga -1.00 1.49 0.38; Ga 0.27 -1.60 0.93; Zn 2.41 0.44 0.00; O 2.02 -1.46 0.04; In 1.19 -1.18 -2.00; O 2.10 0.76 -1.87; O -0.06 2.50 1.62; O -1.14 2.49 -1.18; O -0.06 -3.00 -0.28; O -1.38 -1.79 2.05; O -2.69 1.15 1.15; O 1.06 -1.66 2.64", "imaginary_wavenumber_cm⁻¹": 80, "over_the_lowest_site_eV": {"r²SCAN": 1.34, "HSE06": 1.59, "DD-PBE0": 1.6, "HISS": 1.86, "HSE06, relaxed": 1.58}, "prefactor_from_r²SCAN's_lowest_site_THz": {"100 °C": 2100.0, "200 °C": 1700.0, "300 °C": 1500.0, "400 °C": 1400.0}, "share_of_the_network's_resistance_in_r²SCAN": {"100 °C": "20%", "400 °C": "13%"}}, {"step": "the film rearranges about the defect", "top": "a saddle", "sites": ["InGaZn"], "O_moves_Å": 1.06, "film's_change": {"furthest_move": "O by 1.06 Å", "move_over_0.5_Å": "1 O and 2 Zn", "bonds_broken": "2 Zn–O", "bonds_made": "1 Zn–O"}, "moving_O's_metals": "Ga at 1.87 Å (4 O), Zn at 1.97 Å (4 O), In at 2.55 Å (6 O)", "atoms_within_3.5_Å_of_the_moving_O_xyz": "O 0.00 0.00 0.00; Ga -1.32 -0.36 -1.28; Zn 1.61 1.03 0.44; Zn -1.51 0.83 1.82; In 0.86 -1.47 1.89; O -1.25 -0.95 2.33; Zn 2.18 -1.10 -1.52; O 1.88 0.24 2.20; O -0.86 -2.00 -1.97; O -3.00 -0.40 -0.36; O -1.46 0.92 -2.62; O 3.16 -0.05 -0.31; O -0.34 2.23 2.37; Ga -0.22 -3.25 -0.70; O 1.56 2.95 0.29; O 0.60 -3.29 1.01", "imaginary_wavenumber_cm⁻¹": 107, "over_the_lowest_site_eV": {"r²SCAN": 1.37, "HSE06": 1.6, "DD-PBE0": 1.62, "HISS": 1.85, "HSE06, relaxed": 1.58}, "prefactor_from_r²SCAN's_lowest_site_THz": {"100 °C": 9200.0, "200 °C": 7800.0, "300 °C": 7100.0, "400 °C": 6700.0}, "share_of_the_network's_resistance_in_r²SCAN": {"100 °C": "4%", "400 °C": "1%"}, "sets_the_barrier_in": ["r²SCAN"]}, {"step": "one O shifts, by under 1.5 Å", "top": "a saddle", "sites": ["InGaZn", "In2Ga2"], "O_moves_Å": 1.49, "film's_change": {"furthest_move": "O by 1.49 Å", "move_over_0.5_Å": "1 O", "bonds_broken": "1 In–O and 1 Ga–O", "bonds_made": "1 In–O"}, "moving_O's_metals": "Ga at 1.82 Å (4 O), In at 2.13 Å (5 O)", "atoms_within_3.5_Å_of_the_moving_O_xyz": "O 0.00 0.00 0.00; Ga 0.91 -0.26 1.55; In -1.40 1.12 -1.15; O 2.58 -0.70 0.76; O -2.49 -0.74 -1.08; O -0.93 2.65 0.31; In 2.67 -0.01 -1.20; In -2.66 -0.86 0.99; Ga 0.93 2.81 -0.65; O 0.69 0.97 2.92; O 0.86 -1.82 2.54; O -0.16 2.19 -2.44; O 1.98 2.68 0.88", "imaginary_wavenumber_cm⁻¹": 151, "over_the_lowest_site_eV": {"r²SCAN": 1.42, "HSE06": 1.56, "DD-PBE0": 1.56, "HISS": 1.72, "HSE06, relaxed": 1.56}, "prefactor_from_r²SCAN's_lowest_site_THz": {"100 °C": 82.0, "200 °C": 75.0, "300 °C": 72.0, "400 °C": 70.0}, "share_of_the_network's_resistance_in_r²SCAN": {"100 °C": "0%", "400 °C": "0%"}, "sets_the_barrier_in": ["HSE06", "DD-PBE0"]}, {"step": "O moves into the vacancy", "top": "a saddle", "sites": ["In2Zn", "InGaZn2"], "O_moves_Å": 1.86, "film's_change": {"furthest_move": "O by 1.86 Å", "move_over_0.5_Å": "3 O and 3 Zn", "bonds_broken": "3 Zn–O", "bonds_made": "3 In–O and 2 Zn–O"}, "moving_O's_metals": "Zn at 1.91 Å (4 O), In at 2.00 Å (5 O)", "atoms_within_3.5_Å_of_the_moving_O_xyz": "O 0.00 0.00 0.00; Zn 1.39 1.30 0.12; In 0.06 -1.70 1.06; Zn 1.13 -0.95 -2.05; Zn -2.22 0.82 0.91; O 2.38 0.17 -1.13; O -2.17 -1.02 1.38; O -1.10 2.15 1.86; In 0.36 1.13 2.95; O 0.71 3.05 -0.58; O -2.31 2.21 -0.53; O 2.20 -2.02 1.32; Ga -0.98 3.21 0.23; O 2.01 2.06 1.90", "imaginary_wavenumber_cm⁻¹": 147, "over_the_lowest_site_eV": {"r²SCAN": 1.55, "HSE06": 1.57, "DD-PBE0": 1.57, "HISS": 1.65, "HSE06, relaxed": 1.56}, "prefactor_from_r²SCAN's_lowest_site_THz": {"100 °C": 38.0, "200 °C": 39.0, "300 °C": 40.0, "400 °C": 40.0}, "share_of_the_network's_resistance_in_r²SCAN": {"100 °C": "0%", "400 °C": "0%"}, "sets_the_barrier_in": ["HISS"]}], "long-range_barrier_eV": {"r²SCAN": 1.37, "HSE06": 1.55, "DD-PBE0": 1.56, "HISS": 1.65, "HSE06, relaxed": 1.54}, "its_range_across_methods": {"eV": 0.28, "percent_of_their_mean": 18}, "that_barrier_plus_the_lowest_site's_formation_energy_eV": {"r²SCAN": 2.89, "HSE06": 3.19, "DD-PBE0": 3.9, "HISS": 4.2, "HSE06, relaxed": 3.23}, "plainly_relaxed_vacancies_over_the_lowest_site_in_r²SCAN_eV": {"least": 0.05, "median": 1.43}, "level_(+2/0)_between_the_lowest_forms,_from_the_conduction_edge_eV": {"r²SCAN": 0.65, "HSE06": 0.45, "DD-PBE0": 0.11, "HISS": 0.13, "HSE06, relaxed": 0.42}, "diffusivity": {"100 °C": {"log10_of_D_in_cm²/s": {"r²SCAN": -17.7, "HSE06": -20.4, "DD-PBE0": -20.6, "HISS": -23.0, "HSE06, relaxed": -19.5}, "range_in_decades": 5.3, "log10_of_D_at_the_edge": "the same"}, "200 °C": {"log10_of_D_in_cm²/s": {"r²SCAN": -14.1, "HSE06": -16.0, "DD-PBE0": -16.2, "HISS": -18.3, "HSE06, relaxed": -15.4}, "range_in_decades": 4.1, "log10_of_D_at_the_edge": "the same"}, "300 °C": {"log10_of_D_in_cm²/s": {"r²SCAN": -11.8, "HSE06": -13.3, "DD-PBE0": -13.4, "HISS": -15.1, "HSE06, relaxed": -12.8}, "range_in_decades": 3.3, "log10_of_D_at_the_edge": "the same"}, "400 °C": {"log10_of_D_in_cm²/s": {"r²SCAN": -10.2, "HSE06": -11.4, "DD-PBE0": -11.5, "HISS": -12.9, "HSE06, relaxed": -11.1}, "range_in_decades": 2.7, "log10_of_D_at_the_edge": "the same"}}, "Arrhenius_fit_of_D": {"activation_energy_eV": {"r²SCAN": 1.24, "HSE06": 1.5, "DD-PBE0": 1.52, "HISS": 1.68, "HSE06, relaxed": 1.4}, "log10_of_D0_in_cm²/s": {"r²SCAN": -0.9, "HSE06": -0.1, "DD-PBE0": 0.0, "HISS": -0.4, "HSE06, relaxed": -0.5}}, "notes": ["The defect was undone at 59 minima of charge +2, and gains of up to 0.33 eV were added back at 13 of all 454.", "At 1 of the converged sites and tops the run in relaxed HSE06 failed or moved away, so the HSE06 single point stands in, plus the others' mean change on relaxing."], "run_times": ["rough r²SCAN relaxations of a search, in our DFT code, 15 runs (168 atoms): 32 to 338 s each on 8 vCPUs (AMD EPYC).", "rough r²SCAN searches for saddles, from guesses or nudged elastic bands, with their descents, in our DFT code, 202 runs (167 atoms): 26 to 161 s each on one H200.", "rough r²SCAN searches for saddles, from guesses or nudged elastic bands, with their descents, in our DFT code, 2 runs (167 atoms): 885 to 4,202 s each on 4 vCPUs (AMD EPYC).", "rough r²SCAN searches for saddles, from guesses or nudged elastic bands, with their descents, in our DFT code, 6 runs (167 atoms): 51 to 120 s each on one H100.", "rough r²SCAN relaxations of a search, in our DFT code, 159 runs (168 atoms): 8 to 42 s each on one H200.", "rough r²SCAN relaxations of a search, in our DFT code, 4 runs (168 atoms): 13 to 27 s each on one H100.", "r²SCAN relaxation and single point, in our DFT code, 7 runs (167 atoms): 12 to 19 s each on one H200.", "single points in HSE06, DD-PBE0, HISS, with the search for lower states, in our DFT code, 18 runs (167 atoms): 37 to 73 s each on one H200.", "HSE06 relaxation and single point, in our DFT code, 7 runs (167 atoms): 20 to 28 s each on one H200.", "the whole cell's rough r²SCAN force constants, by finite differences, in our DFT code, 19 runs (167 atoms): 116 to 166 s each on one H200.", "r²SCAN saddle search and single point, in our DFT code, 11 runs (167 atoms): 13 to 20 s each on one H200.", "HSE06 saddle search and single point, in our DFT code, 11 runs (167 atoms): 27 to 62 s each on one H200.", "single points in HSE06, DD-PBE0, HISS, with the search for lower states, in our DFT code, 5 runs (167 atoms): 39 to 62 s each on one H100.", "r²SCAN saddle search and single point, in our DFT code (167 atoms): 13 s on one H100.", "the molecule O₂ in each method, in our DFT code (2 atoms): 46 s on one H200.", "r²SCAN saddle search and single point, in our DFT code, 3 runs (167 atoms): 342 to 353 s each on 8 vCPUs (Intel Xeon).", "HSE06 saddle search and single point, in our DFT code, 3 runs (167 atoms): 34 to 41 s each on one H100.", "the whole cell's rough r²SCAN force constants, by finite differences, in our DFT code, 3 runs (167 atoms): 155 to 158 s each on one H100.", "r²SCAN relaxation and single point, in our DFT code (167 atoms): 280 s on 8 vCPUs (Intel Xeon).", "HSE06 relaxation and single point, in our DFT code (167 atoms): 31 s on one H100."]}